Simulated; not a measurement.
{"formula": "Fr2LiEuI6", "space_group": "Fm-3m", "property": "magnetic ground state among collinear orders", "method": {"name": "r²SCAN+rVV10", "program": "dft", "known_error": "On compounds whose moments are Eu's in our tests, it told rightly whether a magnet has a net moment or is an antiferromagnet in 40 of 65, gave a net moment to 25 of the 51 antiferromagnets, and gave moments to all 6 that have no magnetic order."}, "notes": ["The moments are spins alone, and a site's is that within a sphere whose radius is about 0.4 of its atom's shortest bond.", "The values with spin–orbit coupling rest on a further run, with no atom moved and the spins started along c. All the others leave it out.", "The polarisation is averaged over about 0.1 eV.", "Nearly all the compounds of Fr from which the hull is built are copies of like elements' compounds, so a missing competing phase is likelier than usual.", "r²SCAN can make the volume of a compound of divalent Eu 5% too small."], "caution": "Some of these results are doubtful; see the notes after them.", "structure": {"cell": {"a": 11.992}, "sites": [["Fr", "8c", 0.25, 0.25, 0.25], ["Li", "4a", 0, 0, 0], ["Eu", "4b", 0.5, 0.5, 0.5], ["I", "24e", 0.2433, 0, 0]], "relaxed_in": "r²SCAN+rVV10", "starting_structure": "a guess, made by putting other elements into another crystal's structure, with its cell estimated from like compounds, by learned potentials and a fit to DFT's volumes"}, "values": {"magnetic_order": "ferromagnetic", "kind_of_order_is_decided_in_this_method": true, "net_moment_μB_per_formula_unit": 6.02, "magnetisation_T": 0.16, "site_moments_μB": {"Eu": 6.46, "I": -0.06}, "spin_polarisation_at_fermi_level_percent": 78, "with_spin_orbit": {"sizes_of_spin_moments_μB": {"Eu": 6.45}, "net_spin_moment_μB_per_formula_unit": 6.15}, "without_it_on_the_same_k_points": {"sizes_of_spin_moments_μB": {"Eu": 6.46}, "net_spin_moment_μB_per_formula_unit": 6.02}, "list_of_orders_from_another_structure_or_filling": [{"order": "parallel spins", "energy_meV_per_magnetic_atom": 0}, {"order": "spins opposed in 1/3 of the Eu–Eu pairs at 8.42 Å", "energy_meV_per_magnetic_atom": 4.7}, {"order": "spins opposed in all of the Eu–Eu pairs at 8.42 Å", "energy_meV_per_magnetic_atom": 8.0}]}, "ground_state": {"method": "r²SCAN+rVV10", "program": "dft", "energy_above_hull_meV_per_atom": 2}, "notes_on_the_results": {"notes": ["By their coarse meshes of k-points, the list's energies can be several meV off.", "The runs in the list of orders had another structure, spin state or filling of the orbitals than the ground state, so their energies don't measure the coupling of its spins.", "This is the lowest state found from ten collinear starts. The list's distances and energies, per Eu, are from rougher runs with fewer k-points, on one structure close to the final one. With the two compared states relaxed and with the full k-points, the best other state lies 4.4 meV per Eu higher.", "Parallel spins gain 50 meV per Eu on leaving the crystal's symmetry, under which the electrons share a degenerate level's orbitals equally. That comes from filling some of those orbitals rather than others, together with the distortion, and mostly from the filling if the atoms hardly move.", "A distortion to a lower symmetry strains the crystal by up to 1.5%, which is averaged out in the structure that is given.", "The minority spin has a gap of 4.28 eV, with the Fermi level within 0.05 eV of its lower edge. r²SCAN puts europium's filled 4f states too high, which often closes a gap, and then makes its magnetic order and spin polarisation unreliable. In that functional the crystal's electrons nearly fill whole bands, so the real one may well be a semiconductor.", "r²SCAN+rVV10 can choose the wrong magnetic order in a metal."]}}